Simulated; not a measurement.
{"film": "amorphous In–Zn oxide (In:Zn = 1:2)", "defect": "one added F", "series": "Added F atoms in amorphous In–Zn oxide (In:Zn = 1:2), from site to site", "method": "Plane-wave PAW DFT in our DFT code, at the one k-point (¼, ¼, ¼) and at the film's own fixed lattice. r²SCAN found the structures, with the middle of a smooth cutoff at 330 eV in the searches and then at 540 eV. HSE06, DD-PBE0 and HISS are single points at those structures, at 510 eV. DD-PBE0 has 1/ε∞ = 0.249 of exact exchange, by the film's calculated ε∞, and HISS is a double range-separated hybrid. An even number of electrons was relaxed without spin, and then tested for a lower magnetic state in r²SCAN, but not in the hybrids. \"HSE06, relaxed\" is no single point, but has each structure converged again in HSE06. At each charge DFT relaxed starting structures about the site. Where a first round of those gave a form of the wanted sort, with an even number of electrons, a learned potential proposed more. The lowest form of that sort was taken, which needn't be the lowest in the cell. Where hops were searched, it then settled, step by step, into any lower minimum that it reaches with its charge kept, either over less than 0.2 eV or, if that minimum is no hop away, by a way no higher than its lowest hop. The film wasn't annealed about it. Only the ion F⁻ was searched, between the film's atoms or in the place of an O that it pushes out. The first starts lay within about 3.5 Å of the chosen O, and were followed wherever they relaxed to. A hop moves the defect by over 1.5 Å, or changes which anions are bonded to each other. It keeps its charge all the way, and in r²SCAN has a barrier back of at least 0.15 eV. Ways on which the charge leaves for a band weren't aimed at, and don't count. A move of under 2.5 Å counts only if the ion both loses a metal and gains one. Changing places with an O was hardly searched. A hop may only cross the void that it's in, and leaving that can take several times as much, so the lowest doesn't show how mobile it is. A hop's barrier is r²SCAN's highest saddle over the start, with no zero-point energy or correction for images. Where it has several, those within 0.1 eV of that one were tested too, and some lower ones, as where its prefactor is large. Its rate adds the waiting time over any of them that lengthens the wait by a quarter or more in some method. An untested one may still be the slowest. A rate is along that one way, and counts no time in any minimum but the start. A hop's end may fall further. A single hop may be undone, so these aren't the activation energies of diffusion. Climbing-image nudged elastic bands (NEBs) ran towards the likeliest neighbouring minima. A saddle was sought at each hump, and any that converged was relaxed down both sides, until saddles, or NEBs with no hump, joined the two ends, or a few rounds had run. The lowest hops found are given, with each sort of end in turn. Rates are from harmonic transition-state theory with quantum modes and no thermal expansion, times Skodje and Truhlar's tunnelling factor for a parabolic barrier. A prefactor is one saddle's rate divided by exp(−barrier/kT), so it includes the zero-point energy, which the barrier leaves out. Every method's rate has r²SCAN's prefactor, in which any other mode within 15 cm⁻¹ of zero counts as 15. The modes are the whole cell's, at the lower cutoff. Structures and charges are r²SCAN's. A way that was still unjoined after a few rounds of NEBs was dropped, unless those put it under every joined hop, in which case more were run. In, Ga and Zn count as bonded to O, F or N within 2.65, 2.35 and 2.5 Å, and to Cl within 0.35 more. Two anions are bonded within 2.1 Å, or 2.3 with Cl. A metal's count of O leaves out an added O₂. Its bond to O is broken or made if it passes that length by 0.15 Å on both sides.", "film's_making": "The film is modelled by 7 cubic, periodic and stoichiometric cells of 156 atoms, with no surface and no hydrogen of their own. A learned potential cooled each from a melt, at 10 K/ps from 1,900 to 700 K, at no pressure. 1 more of this film's cells was dropped for beginning to crystallise. r²SCAN relaxed the cells to zero pressure, though a cube keeps a shear stress of about 1 GPa, and aged them: it put a vacancy (neutral, and +2) or a proton at each O, or a hydride beside each metal atom, relaxed, undid that and relaxed again, and kept any form that was over 0.04 eV lower with no O–O or metal–metal bond. A wider search can still find lower ones. A sputtered or ALD film isn't made so, and its structure may differ.", "known_errors": "At 14 sites of seven such defects in two compositions, r²SCAN's search was repeated with about twice the starts and paths. Two, of F and Cl in an O's place, found lower starts and hadn't ended. Of the others' 14 lowest barriers, eight stayed within 0.05 eV, and six fell, by 3 to 23%, so a lower hop is often missed. Converged again in cells four times as large, in r²SCAN at the lower cutoff, 13 barriers moved by 0.06 eV (root mean square; 4% of their mean), and one of them by about 20%. Another, which moves 26 atoms, didn't converge there. At the same structures, 94 r²SCAN barriers, none of them O₂'s, differed in VASP by 0.05 eV (root mean square; 4% of their mean), and the oxide ion's by 9%. Against the RPA at the same structures, 131 barriers of F, Cl, N₂ and the oxide ion differed by 8% in r²SCAN, 4% in HSE06, 5% in DD-PBE0 and 14% in HISS (root mean squares, over their mean of 1.3 eV). These defects' prefactors weren't tested, and nor was the harmonic approximation.", "lab_check": "We know of no measured barrier or rate that is surely this defect's, so these values are unchecked.", "cell": {"atoms": "In24 Zn48 O84", "side_Å": 12.53, "film's_density_g/cm³": 6.17}, "site": "cell 2, site 96, an O that was chosen at random, apart from its cell's others", "charges": [{"charge": "−1", "start": {"it_is": "a fluoride ion", "its_anions": [{"atom": "F", "its_metals_(and_how_many_O_each_has)": "Zn at 1.98 Å (4 O), Zn at 2.03 Å (3 O), In at 2.22 Å (4 O)", "Bader_charge_e": -0.79}]}, "search": "21 relaxations at neighbouring places, 28 NEBs and 36 saddles, some of which may be the same", "hops": [{"hop": "F moves to another place", "its_move_Å": 3.04, "its_metals": {"kept": "Zn", "lost": "InZn", "gained": "In2"}, "saddles_on_the_way": 1, "film's_change": {"furthest_move": "F by 3.04 Å", "move_over_0.5_Å": "1 F, 2 O and 1 Zn", "bonds_broken": "1 In–O and 1 Zn–O", "bonds_made": "2 Zn–O"}, "saddle": {"its_unstable_mode_moves_most": "F", "its_anions": [{"atom": "F", "its_metals_(and_how_many_O_each_has)": "Zn at 2.00 Å (4 O), Zn at 2.20 Å (4 O), In at 2.26 Å (5 O)", "Bader_charge_e": -0.81}], "atoms_within_3.5_Å_of_the_moving_F_xyz": "F 0.00 0.00 0.00; Zn 1.68 -0.09 1.08; Zn 1.02 0.86 -1.75; In -2.03 -0.96 -0.26; O 2.47 0.27 -0.63; O -1.83 -0.62 1.68; O 0.24 2.51 -0.93; O -2.01 0.75 -1.66; In -0.45 2.48 1.01; O -0.97 -2.17 -1.59; O 1.62 1.85 1.68; O 0.79 -0.66 2.89; O 0.34 0.11 -3.38", "imaginary_wavenumber_cm⁻¹": 83}, "end": {"it_is": "a fluoride ion", "its_anions": [{"atom": "F", "its_metals_(and_how_many_O_each_has)": "Zn at 2.08 Å (4 O), In at 2.16 Å (5 O), In at 2.30 Å (5 O)", "Bader_charge_e": -0.8}]}, "end_over_the_start_eV": {"r²SCAN": 0.72, "HSE06": 0.75, "DD-PBE0": 0.76, "HISS": 0.77, "HSE06, relaxed": 0.74}, "barrier_eV": {"r²SCAN": 1.08, "HSE06": 1.14, "DD-PBE0": 1.14, "HISS": 1.18, "HSE06, relaxed": 1.13}, "barrier's_range_across_methods": {"eV": 0.1, "percent_of_their_mean": 9}, "zero-point_change_eV": 0.0, "rates": {"100 °C": {"prefactor_THz": 13.0, "log10_of_the_rate_per_second": {"r²SCAN": -1.4, "HSE06": -2.2, "DD-PBE0": -2.2, "HISS": -2.8, "HSE06, relaxed": -2.1}, "range_in_decades": 1.3}, "250 °C": {"prefactor_THz": 14.0, "log10_of_the_rate_per_second": {"r²SCAN": 2.8, "HSE06": 2.2, "DD-PBE0": 2.2, "HISS": 1.8, "HSE06, relaxed": 2.3}, "range_in_decades": 1.0}, "400 °C": {"prefactor_THz": 14.0, "log10_of_the_rate_per_second": {"r²SCAN": 5.1, "HSE06": 4.6, "DD-PBE0": 4.7, "HISS": 4.3, "HSE06, relaxed": 4.7}, "range_in_decades": 0.7}}}, {"hop": "F moves to another place", "its_move_Å": 4.07, "its_metals": {"kept": "none", "lost": "InZn2", "gained": "InZn2"}, "saddles_on_the_way": 2, "film's_change": {"furthest_move": "F by 4.07 Å", "move_over_0.5_Å": "1 F, 1 In, 6 O and 1 Zn", "bonds_broken": "1 In–O and 1 Zn–O", "bonds_made": "2 In–O and 1 Zn–O"}, "saddle": {"its_unstable_mode_moves_most": "F", "its_anions": [{"atom": "F", "its_metals_(and_how_many_O_each_has)": "Zn at 1.97 Å (4 O), In at 2.12 Å (5 O), Zn at 2.46 Å (4 O)", "Bader_charge_e": -0.79}], "atoms_within_3.5_Å_of_the_moving_F_xyz": "F 0.00 0.00 0.00; Zn 0.34 -0.36 1.90; In -0.80 0.68 -1.85; O 0.28 2.19 -0.78; Zn -0.86 2.14 0.87; O 0.85 -2.10 1.06; O -1.65 -1.46 -1.25; O -1.77 -1.00 1.68; O 2.09 0.86 1.43; Zn 2.16 1.50 -0.51; Zn 1.76 -2.42 -0.56; In -1.39 -2.73 0.56; O 0.37 -0.52 -3.06; O -1.54 1.74 2.57", "imaginary_wavenumber_cm⁻¹": 125}, "end": {"it_is": "a fluoride ion", "its_anions": [{"atom": "F", "its_metals_(and_how_many_O_each_has)": "Zn at 2.00 Å (4 O), In at 2.16 Å (5 O), Zn at 2.21 Å (4 O)", "Bader_charge_e": -0.79}]}, "end_over_the_start_eV": {"r²SCAN": 0.49, "HSE06": 0.58, "DD-PBE0": 0.58, "HISS": 0.72, "HSE06, relaxed": 0.57}, "barrier_eV": {"r²SCAN": 1.13, "HSE06": 1.19, "DD-PBE0": 1.19, "HISS": 1.29, "HSE06, relaxed": 1.19}, "barrier's_range_across_methods": {"eV": 0.17, "percent_of_their_mean": 14}, "zero-point_change_eV": -0.01, "rates": {"100 °C": {"prefactor_THz": 1.4, "log10_of_the_rate_per_second": {"r²SCAN": -3.1, "HSE06": -4.0, "DD-PBE0": -4.0, "HISS": -5.3, "HSE06, relaxed": -4.0}, "range_in_decades": 2.3}, "250 °C": {"prefactor_THz": 1.3, "log10_of_the_rate_per_second": {"r²SCAN": 1.3, "HSE06": 0.6, "DD-PBE0": 0.6, "HISS": -0.3, "HSE06, relaxed": 0.6}, "range_in_decades": 1.6}, "400 °C": {"prefactor_THz": 1.3, "log10_of_the_rate_per_second": {"r²SCAN": 3.7, "HSE06": 3.2, "DD-PBE0": 3.2, "HISS": 2.4, "HSE06, relaxed": 3.2}, "range_in_decades": 1.3}}}], "barriers_of_the_other_hops_that_were_found,_in_r²SCAN_at_the_lower_cutoff_eV": [1.26, 1.45, 1.68, 2.21]}], "note_on_the_runs": "A run of rough relaxations has up to four, with the time of all and the steps of the longest.", "run_times": ["rough r²SCAN relaxations of a search, in our DFT code, 6 runs (157 atoms): 82 to 1,250 s each on 4 vCPUs (AMD EPYC, Intel Xeon).", "rough r²SCAN bands, with their saddles and descents, in our DFT code, 28 runs (157 atoms): 174 to 4,682 s each on 4 vCPUs (AMD EPYC, Intel Xeon).", "r²SCAN saddle search and single point, in our DFT code, 2 runs (157 atoms): 187 s each on 8 vCPUs (AMD EPYC).", "single points in HSE06, DD-PBE0, HISS, with the search for lower states, in our DFT code, 4 runs (157 atoms): 40 to 53 s each on one H100.", "HSE06 saddle search and single point, in our DFT code, 2 runs (157 atoms): 28 to 35 s each on one H100.", "r²SCAN relaxation and single point, in our DFT code, 2 runs (157 atoms): 204 to 253 s each on 8 vCPUs (AMD EPYC, Intel Xeon).", "HSE06 relaxation and single point, in our DFT code, 2 runs (157 atoms): 20 to 46 s each on one H100.", "the whole cell's rough r²SCAN force constants, by finite differences, in our DFT code, 3 runs (157 atoms): 169 to 194 s each on one H100."]}